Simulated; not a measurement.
{"material": "amorphous Al₄₇Si₃₈Sr₁₅ oxynitride with 37% N", "family": "silicate, aluminate and oxynitride glasses", "design": {"Al": 47, "Mg": 0, "Sr": 15, "La": 0, "Y": 0, "Sc": 0, "Ta": 0, "Ti": 0, "nitrogen": 37}, "nominal_atomic_percent": {"Al": 19.89, "Si": 16.08, "Sr": 6.35, "O": 36.34, "N": 21.34}, "method": "One small cell of this glass, which a learned potential quenched from the melt. r²SCAN in the DFT code relaxed the atoms without spin, in a cell whose volume the potential had set, and HSE06 was run on the result. A gap lies between a cell's highest filled and lowest empty levels at Γ, so tail and defect states count. The formation energy is from the elements' crystals and O₂ and N₂ molecules, with no correction. The quench is many orders of magnitude faster than any real melt's, and the glass has no hydrogen or pores, so a deposited film may be denser or lighter. This composition may crystallise, unmix or lose nitrogen when it is really melted.", "check_against_measurements": "None of these values has been checked against measurements.", "atoms_in_the_cell": {"Al": 16, "N": 16, "O": 29, "Si": 12, "Sr": 5}, "shows_crystalline_order": false, "formation_energy_ev_per_atom": -2.393, "r2scan_gap_ev": 3.407, "hse06_gap_ev": 4.271, "relaxation": {"converged": true, "steps": 7, "energy_change_ev": -0.092, "largest_force_left_ev_per_angstrom": 0.026}, "structure_from_the_learned_potential": {"cubic_cell_side_angstrom": 9.968, "positions_angstrom": {"Al": [[1.201, 7.353, 5.698], [2.078, 7.98, 1.457], [9.598, 3.005, 5.627], [8.092, 0.339, 4.99], [3.5, 9.281, 6.427], [3.73, 7.192, 3.996], [8.021, 5.66, 1.35], [7.741, 0.476, 8.102], [5.001, 1.496, 6.957], [2.546, 0.745, 9.214], [2.725, 6.779, 8.412], [4.738, 6.183, 1.727], [4.622, 4.247, 4.36], [2.442, 1.885, 4.813], [0.178, 3.348, 1.517], [5.366, 8.73, 8.599]], "N": [[6.58, 2.532, 6.451], [0.173, 4.4, 4.574], [7.456, 4.659, 4.699], [3.983, 1.006, 5.354], [8.903, 0.087, 6.646], [6.228, 5.896, 0.805], [8.721, 6.55, 2.83], [3.853, 7.831, 2.203], [2.154, 6.423, 4.41], [2.562, 9.79, 0.941], [6.417, 4.62, 8.204], [8.588, 4.045, 2.095], [0.694, 8.734, 2.389], [1.873, 6.724, 0.167], [5.595, 2.738, 3.853], [1.057, 1.884, 6.013]], "O": [[0.235, 1.548, 1.527], [6.385, 0.208, 4.677], [8.445, 9.364, 3.519], [9.613, 7.672, 4.995], [6.39, 7.302, 8.255], [4.302, 3.018, 7.61], [3.63, 0.537, 7.814], [8.38, 2.096, 4.578], [5.199, 9.355, 0.277], [2.01, 1.147, 3.32], [4.785, 5.779, 3.474], [6.063, 0.051, 7.583], [2.854, 3.704, 4.423], [1.671, 9.136, 6.117], [4.31, 8.125, 5.318], [8.979, 3.564, 7.216], [3.603, 4.951, 1.113], [4.86, 0.535, 2.545], [8.077, 9.478, 9.495], [8.404, 5.993, 9.567], [7.491, 2.126, 8.916], [1.353, 6.689, 7.316], [0.935, 4.168, 0.124], [3.683, 5.32, 8.283], [1.464, 4.624, 2.366], [3.797, 8.091, 7.978], [1.013, 0.346, 8.379], [4.866, 5.032, 5.925], [2.813, 2.336, 9.762]], "Si": [[1.671, 4.871, 4.022], [4.846, 4.532, 7.447], [5.158, 1.07, 4.108], [6.791, 6.012, 9.175], [0.625, 0.404, 6.774], [9.404, 8.024, 3.39], [7.447, 3.266, 7.718], [2.009, 5.168, 0.851], [8.74, 4.926, 3.625], [4.183, 9.398, 1.532], [6.97, 3.065, 4.864], [1.296, 0.401, 2.109]], "Sr": [[9.688, 7.907, 8.874], [4.925, 3.093, 0.331], [7.74, 0.698, 1.475], [6.615, 6.909, 5.553], [1.731, 3.56, 7.942]]}}, "structure_relaxed_by_dft": {"cubic_cell_side_angstrom": 9.968, "positions_angstrom": {"Al": [[1.197, 7.359, 5.705], [2.077, 7.973, 1.458], [9.609, 3.005, 5.616], [8.092, 0.344, 5.005], [3.488, 9.292, 6.411], [3.722, 7.181, 4.004], [8.015, 5.663, 1.334], [7.746, 0.494, 8.138], [4.993, 1.497, 6.959], [2.552, 0.722, 9.218], [2.732, 6.777, 8.399], [4.736, 6.173, 1.725], [4.618, 4.242, 4.347], [2.432, 1.871, 4.814], [0.193, 3.362, 1.511], [5.354, 8.739, 8.597]], "N": [[6.557, 2.523, 6.431], [0.155, 4.387, 4.538], [7.435, 4.667, 4.678], [3.98, 0.999, 5.356], [8.895, 0.104, 6.671], [6.22, 5.891, 0.795], [8.693, 6.555, 2.833], [3.844, 7.815, 2.205], [2.137, 6.429, 4.409], [2.559, 9.766, 0.937], [6.43, 4.645, 8.173], [8.59, 4.047, 2.063], [0.687, 8.725, 2.393], [1.891, 6.729, 0.16], [5.595, 2.726, 3.841], [1.062, 1.885, 6.025]], "O": [[0.272, 1.559, 1.522], [6.392, 0.204, 4.662], [8.47, 9.377, 3.536], [9.608, 7.648, 5.002], [6.408, 7.329, 8.264], [4.306, 3.017, 7.643], [3.617, 0.54, 7.806], [8.371, 2.102, 4.584], [5.188, 9.326, 0.282], [2.02, 1.111, 3.329], [4.789, 5.78, 3.474], [6.063, 0.076, 7.618], [2.845, 3.699, 4.406], [1.663, 9.143, 6.112], [4.305, 8.131, 5.31], [8.969, 3.54, 7.197], [3.602, 4.928, 1.13], [4.827, 0.507, 2.561], [8.123, 9.536, 9.542], [8.403, 6.012, 9.561], [7.44, 2.155, 8.913], [1.348, 6.713, 7.323], [0.962, 4.169, 0.112], [3.7, 5.323, 8.286], [1.444, 4.665, 2.355], [3.791, 8.101, 7.967], [1.011, 0.34, 8.389], [4.84, 5.022, 5.916], [2.842, 2.299, 9.792]], "Si": [[1.658, 4.878, 4.018], [4.849, 4.525, 7.442], [5.149, 1.058, 4.111], [6.797, 6.023, 9.17], [0.617, 0.403, 6.784], [9.394, 8.02, 3.407], [7.434, 3.267, 7.688], [2.017, 5.174, 0.845], [8.723, 4.919, 3.601], [4.18, 9.381, 1.535], [6.963, 3.07, 4.859], [1.304, 0.39, 2.105]], "Sr": [[9.697, 7.938, 8.918], [4.94, 3.092, 0.293], [7.828, 0.769, 1.509], [6.633, 6.874, 5.551], [1.776, 3.495, 7.962]]}}, "run_times": ["a learned potential's quench at 7 K/ps in LAMMPS, 4 melts to a run, 4 runs (399 to 402 atoms): 7,477 to 7,566 s each on 4 vCPUs (AMD EPYC).", "a learned potential's quench of 6 small cells in LAMMPS (78 atoms): 417 s on 4 vCPUs (AMD EPYC).", "r²SCAN relaxation, 6 runs (78 to 80 atoms): 15 to 51 s each on 16 vCPUs (AMD EPYC, Intel Xeon).", "r²SCAN single point, 6 runs (78 to 80 atoms): 6 to 12 s each on 16 vCPUs (AMD EPYC, Intel Xeon).", "HSE06 single point, 6 runs (78 to 80 atoms): 12 to 21 s each on 16 vCPUs (AMD EPYC, Intel Xeon)."]}